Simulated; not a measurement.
{"material": "amorphous Mg₅₅Si₃₈Ti₇ oxide", "family": "silicate, aluminate and oxynitride glasses", "design": {"Al": 0, "Mg": 55, "Sr": 0, "La": 0, "Y": 0, "Sc": 0, "Ta": 0, "Ti": 7, "nitrogen": 0}, "nominal_atomic_percent": {"Mg": 22.45, "Si": 15.51, "Ti": 2.86, "O": 59.18}, "method": "One small cell of this glass, which a learned potential quenched from the melt. r²SCAN in the DFT code relaxed the atoms without spin, in a cell whose volume the potential had set, and HSE06 was run on the result. A gap lies between a cell's highest filled and lowest empty levels at Γ, so tail and defect states count. The formation energy is from the elements' crystals and O₂ and N₂ molecules, with no correction. The quench is many orders of magnitude faster than any real melt's, and the glass has no hydrogen or pores, so a deposited film may be denser or lighter. This composition may crystallise or unmix when it is really melted.", "check_against_measurements": "None of these values has been checked against measurements.", "atoms_in_the_cell": {"Mg": 18, "O": 48, "Si": 13, "Ti": 2}, "shows_crystalline_order": false, "formation_energy_ev_per_atom": -2.925, "r2scan_gap_ev": 3.549, "hse06_gap_ev": 4.884, "relaxation": {"converged": true, "steps": 6, "energy_change_ev": -0.118, "largest_force_left_ev_per_angstrom": 0.054}, "structure_from_the_learned_potential": {"cubic_cell_side_angstrom": 9.986, "positions_angstrom": {"Mg": [[5.54, 1.905, 2.591], [2.941, 2.018, 4.198], [8.366, 6.633, 8.621], [6.408, 5.312, 4.173], [3.412, 2.234, 7.97], [3.603, 8.707, 1.283], [0.666, 2.126, 6.326], [6.865, 7.705, 5.651], [0.142, 4.358, 1.561], [9.734, 6.901, 3.375], [3.518, 5.334, 2.371], [4.346, 5.263, 6.221], [5.943, 4.312, 0.553], [1.392, 7.873, 9.078], [8.099, 1.74, 1.4], [0.744, 9.752, 1.911], [0.494, 2.227, 9.42], [5.277, 0.813, 9.873]], "O": [[1.753, 8.525, 0.825], [1.474, 2.974, 0.925], [3.423, 1.632, 9.977], [0.756, 9.232, 5.825], [3.922, 4.154, 7.917], [4.534, 8.794, 9.493], [9.483, 0.656, 0.445], [8.037, 6.405, 4.448], [2.297, 0.972, 2.479], [9.471, 8.341, 8.845], [5.092, 1.151, 7.892], [5.787, 8.792, 3.99], [3.808, 3.052, 2.338], [1.946, 5.699, 9.015], [1.354, 3.287, 7.839], [4.164, 5.212, 0.41], [5.513, 8.649, 6.977], [1.5, 5.192, 2.719], [7.556, 6.307, 6.907], [3.201, 5.155, 4.627], [9.932, 0.958, 7.968], [1.446, 3.242, 4.72], [6.346, 2.404, 0.792], [8.913, 3.739, 5.364], [7.445, 0.46, 2.69], [7.484, 0.109, 8.754], [5.772, 4.13, 5.604], [0.588, 5.898, 4.964], [2.504, 1.097, 6.172], [6.324, 5.331, 2.27], [2.765, 8.709, 7.513], [9.201, 2.925, 2.614], [9.731, 8.906, 3.502], [8.071, 9.246, 5.789], [5.178, 6.695, 5.062], [9.431, 1.304, 4.775], [3.917, 7.341, 2.74], [7.079, 2.806, 3.888], [3.276, 8.716, 4.969], [7.104, 5.929, 9.92], [5.141, 9.955, 1.778], [8.942, 6.057, 1.808], [6.999, 7.917, 1.784], [9.919, 5.691, 7.545], [7.015, 1.812, 6.226], [4.857, 1.797, 4.553], [4.169, 6.607, 7.986], [9.672, 4.143, 9.591]], "Si": [[6.423, 9.242, 2.532], [9.397, 9.615, 4.939], [3.586, 5.352, 8.922], [6.06, 2.617, 5.213], [2.336, 9.463, 6.078], [4.426, 7.845, 4.181], [8.732, 2.677, 4.122], [7.375, 6.341, 1.487], [4.324, 8.252, 8.02], [2.764, 2.161, 1.403], [0.734, 4.66, 8.48], [9.113, 9.931, 8.944], [1.659, 4.81, 4.319]], "Ti": [[8.885, 5.536, 5.89], [6.509, 0.339, 7.185]]}}, "structure_relaxed_by_dft": {"cubic_cell_side_angstrom": 9.986, "positions_angstrom": {"Mg": [[5.523, 1.897, 2.585], [2.921, 2.012, 4.159], [8.317, 6.669, 8.592], [6.42, 5.31, 4.175], [3.363, 2.235, 7.992], [3.603, 8.682, 1.275], [0.659, 2.149, 6.316], [6.878, 7.708, 5.641], [0.141, 4.377, 1.567], [9.808, 6.854, 3.368], [3.497, 5.316, 2.369], [4.364, 5.248, 6.211], [5.955, 4.317, 0.556], [1.343, 7.849, 9.064], [8.091, 1.738, 1.411], [0.758, 9.722, 1.882], [0.471, 2.256, 9.426], [5.252, 0.818, 9.913]], "O": [[1.764, 8.496, 0.792], [1.484, 3.027, 0.908], [3.402, 1.63, 9.972], [0.797, 9.22, 5.818], [3.906, 4.147, 7.902], [4.553, 8.792, 9.496], [9.492, 0.682, 0.434], [8.091, 6.372, 4.45], [2.268, 0.985, 2.444], [9.436, 8.379, 8.847], [5.081, 1.181, 7.93], [5.813, 8.765, 3.98], [3.791, 3.052, 2.328], [1.944, 5.7, 9.03], [1.324, 3.316, 7.841], [4.158, 5.21, 0.406], [5.532, 8.67, 6.994], [1.473, 5.228, 2.758], [7.545, 6.292, 6.876], [3.231, 5.117, 4.606], [9.904, 0.997, 7.955], [1.457, 3.244, 4.73], [6.339, 2.402, 0.806], [8.905, 3.701, 5.391], [7.436, 0.45, 2.677], [7.463, 0.164, 8.792], [5.791, 4.106, 5.6], [0.615, 5.876, 5.027], [2.526, 1.106, 6.208], [6.349, 5.339, 2.269], [2.779, 8.71, 7.528], [9.206, 2.928, 2.616], [9.786, 8.87, 3.49], [8.128, 9.191, 5.768], [5.191, 6.696, 5.077], [9.446, 1.282, 4.764], [3.89, 7.335, 2.759], [7.082, 2.776, 3.876], [3.318, 8.75, 4.973], [7.1, 5.935, 9.915], [5.12, 9.948, 1.787], [8.954, 6.088, 1.793], [6.999, 7.925, 1.758], [9.893, 5.751, 7.592], [6.981, 1.751, 6.204], [4.837, 1.8, 4.53], [4.18, 6.599, 7.98], [9.646, 4.162, 9.606]], "Si": [[6.415, 9.237, 2.516], [9.433, 9.584, 4.917], [3.58, 5.349, 8.918], [6.06, 2.594, 5.186], [2.367, 9.47, 6.092], [4.441, 7.839, 4.182], [8.732, 2.655, 4.123], [7.385, 6.353, 1.473], [4.341, 8.246, 8.032], [2.746, 2.176, 1.387], [0.703, 4.681, 8.493], [9.101, 9.968, 8.939], [1.677, 4.81, 4.343]], "Ti": [[8.888, 5.52, 5.889], [6.473, 0.373, 7.245]]}}, "run_times": ["a learned potential's quench at 7 K/ps in LAMMPS, 4 melts to a run, 4 runs (399 to 402 atoms): 3,954 to 6,072 s each on 4 vCPUs (AMD EPYC).", "a learned potential's quench of 6 small cells in LAMMPS (81 atoms): 376 s on 4 vCPUs (AMD EPYC).", "r²SCAN relaxation, 6 runs (78 to 81 atoms): 19 to 50 s each on 16 vCPUs (AMD EPYC).", "r²SCAN single point, 6 runs (78 to 81 atoms): 6 to 11 s each on 16 vCPUs (AMD EPYC).", "HSE06 single point, 6 runs (78 to 81 atoms): 13 to 21 s each on 16 vCPUs (AMD EPYC)."]}